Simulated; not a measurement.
{"formula": "LaSbSe", "space_group": "P4/nmm", "property": "phonon-limited electrical resistivity", "method": {"name": "An attempt at harmonic phonons and their coupling to the electrons by linear response in r²SCAN, without spin–orbit coupling", "program": "dft", "known_error": "In our tests it gave 0.35 to 1.6 times the measured resistivities of 37 compounds, and typically 0.85 times."}, "notes": ["The run wasn't on the structure given, but on the one to which it relaxes again in r²SCAN without dispersion forces."], "structure": {"origin_choice": 2, "cell": {"a": 4.251, "c": 9.255}, "sites": [["La", "2c", 0.25, 0.25, 0.2973], ["Sb", "2a", 0.75, 0.25, 0], ["Se", "2c", 0.25, 0.25, 0.6293]], "relaxed_in": "r²SCAN+rVV10", "starting_structure": "a guess, made by putting other elements into another crystal's structure, and relaxing or resizing it with learned potentials"}, "values": {"resistivity_300K_microohm_cm": null}, "ground_state": {"method": "r²SCAN+rVV10", "program": "dft", "energy_above_hull_meV_per_atom": 0, "magnetic_order": "none"}, "notes_on_the_results": {"notes": ["No value is given. On its mesh of k-points, and without spin–orbit coupling, r²SCAN gives it a gap of about 0.7 eV, so the linear response wasn't started. The crystal may be a semiconductor, or a semimetal whose small pockets that mesh misses."]}, "run_times": {"this_property": ["r²SCAN single point, 3 runs (6 atoms): from 6 s (216 k-points) to 8 s (64 k-points) on 4 vCPUs (Intel Xeon), summing to 21 s.", "r²SCAN relaxation, 2 runs (6 atoms): 13 s (216 k-points, 5 steps) and 15 s (100 k-points, 6 steps) on 4 vCPUs (Intel Xeon).", "Together these used 3.3 vCPU-minutes."]}}